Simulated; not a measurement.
{"formula": "Mg13Rh", "space_group": "C2/m", "property": "Bader charges", "method": {"name": "r²SCAN, with Bader's analysis of the density", "program": "our DFT code", "known_error": "In our tests on over 100 crystals, our DFT code's and VASP's mean charges of an element differed by 0.01 e in the median, and by about 0.3 e at most, in perchlorates, where our DFT code's match a calculation with all the electrons."}, "notes": ["Sites are numbered by element in the order of the structure's list, and are given only where an element's atoms differ by 0.05 e or more.", "A Bader charge is not an oxidation state: in a salt it's usually smaller, and in an alloy it also counts how the atoms share the space.", "Our own script averages the atoms' charges, and gives any maximum of the density on a bond between two like atoms of a non-metal or metalloid to those atoms.", "Electrons between the atoms, as in an electride, count as an atom's unless the density has a maximum there."], "values": {"mean_charges_e": {"Mg": 0.65, "Rh": -7.71}, "charges_of_unlike_sites_e": {"Mg1": 1.26, "Mg2": 1.02, "Mg3": -1.68, "Mg4": 1.05, "Mg5": 1.09}, "mean_basin_volumes_Å3": {"Mg": 15.9, "Rh": 82.0}, "electrons_outside_the_atoms_per_formula_unit": 0.79}, "structure": {"cell": {"a": 12.338, "b": 8.681, "c": 5.651, "beta": 101.74}, "sites": [["Mg", "2a", 0, 0, 0], ["Mg", "4i", 0.2166, 0, 0.3727], ["Mg", "4i", 0.3865, 0, 0.0811], ["Mg", "8j", 0.0763, 0.2882, 0.3164], ["Mg", "8j", 0.1716, 0.1715, 0.8046], ["Rh", "2c", 0, 0, 0.5]], "relaxed_in": "r²SCAN", "starting_structure": "a guess, made by putting other elements into another crystal's structure, and relaxing or resizing it with learned potentials"}, "ground_state": {"method": "r²SCAN", "program": "our DFT code", "energy_above_hull_meV_per_atom": 7, "magnetic_order": "none"}, "notes_on_the_results": {"notes": ["The density has maxima away from the nuclei, whose 0.79 electrons per formula unit belong to no atom.", "The basins leave out 3% of the cell, where the density is under 0.001 electrons per bohr³ or belongs to no atom."]}, "run_times": {"this_property": ["Our DFT code, r²SCAN single point with Bader charges (14 atoms, 320 k-points): 27 s on 16 vCPUs (AMD EPYC)."]}}